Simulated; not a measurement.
{"formula": "Ca2AuAl7", "space_group": "P4mm", "property": "orbital make-up of the electronic states", "method": {"name": "r²SCAN, with Löwdin's projections of the states", "program": "our DFT code", "known_error": "In our tests on 61 crystals, our DFT code and VASP agreed within 0.05 eV on a centre and 1 point on a share nine times in ten, but another choice of orbitals often changes a share by 10 to 60% of itself, and typically moves a centre by 0.1 eV, or by 0.3 for an early metal's d and 0.7 for a metal's p."}, "notes": ["Our DFT code projects the states on free atoms' orbitals, made orthogonal by Löwdin's method, and our own script averages over energy, so counts and shares are approximate.", "A shell's centre is the mean energy of the middle 80% of its filled states, over all its element's atoms, and its marks are the means around their 10% and 90% points. Its count includes its share of the bonds, so a formally empty shell has one too.", "Energies are from the Fermi level, and states are counted down to −12 eV, or −17 for Al 3p. A shell may have gaps between its marks, so its centre is a mean and needn't be a level. Weight in a distant band can pull a mark far out, and the centre too.", "Densities of states are of both spins, and are converged to about 5%, except beside narrow peaks and in dips. Those at the Fermi level are averaged over about 0.1 eV, so beside a steep edge they take in its tail.", "The rest of the states lies in shells that aren't named, such as most elements' outer s, or in no orbital, as between the atoms. Most metals' empty p shells aren't projected on, so their neighbours' counts and shares take in part of that weight.", "The empty d shell of Ca is projected on for the shares, and not for the counts.", "The d shell of Ca is wide enough to take in part of the neighbours' states, so its weight at the Fermi level can be too high.", "These states are calculated without spin–orbit coupling, which would split Au 5d."], "values": {"filled_shells": {"Au 5d": {"electrons_per_atom": 9.6, "centre_eV": -5.7, "lower_mark_eV": -6.5, "upper_mark_eV": -4.5}, "Al 3p": {"electrons_per_atom": 2.4, "centre_eV": -3.27, "lower_mark_eV": -7.3, "upper_mark_eV": -0.8}}, "states_at_the_fermi_level_per_eV_per_atom": 0.24, "mean_states_per_eV_per_atom_in_ranges_from_the_fermi_level": {"−1.5 to 0 eV": 0.36, "−0.3 to 0 eV": 0.22, "0 to 0.3 eV": 0.21, "0 to 1.5 eV": 0.36}, "shares_at_the_fermi_level_percent": {"Al 3p": 58, "Ca 3d": 20, "Au 5d": 2, "the rest": 20}, "states_at_the_fermi_level_per_eV_per_atom_of_its_element": {"Ca 3d": 0.24, "Au 5d": 0.049, "Al 3p": 0.2}}, "structure": {"cell": {"a": 4.213, "c": 11.52}, "sites": [["Ca", "1a", 0, 0, 0], ["Ca", "1b", 0.5, 0.5, 0.4917], ["Au", "1a", 0, 0, 0.383], ["Al", "1a", 0, 0, 0.6004], ["Al", "1b", 0.5, 0.5, 0.1087], ["Al", "1b", 0.5, 0.5, 0.8854], ["Al", "2c", 0.5, 0, 0.2507], ["Al", "2c", 0.5, 0, 0.7444]], "relaxed_in": "r²SCAN", "starting_structure": "a guess, made by putting other elements into another crystal's structure, and relaxing or resizing it with learned potentials"}, "ground_state": {"method": "r²SCAN", "program": "our DFT code", "energy_above_hull_meV_per_atom": 0, "magnetic_order": "none"}, "notes_on_the_results": {"notes": ["Within 1.5 eV of the Fermi level the density of states, per eV and atom and averaged over about 0.1 eV, is highest (0.55) at +1.25 eV. Within 1.5 eV of the Fermi level it is lowest (0.20) at +0.20 eV."]}, "run_times": {"this_property": ["Our DFT code, r²SCAN single point with density of states, 2 runs (10 atoms, 243 k-points, 1,536-point k-mesh for the density of states): 18 to 24 s each on 16 vCPUs (AMD EPYC).", "Of these, the runs added for the analysis of the shells (methods run: r²SCAN) used 6.4 vCPU-minutes.", "Of these, the runs added for the analysis of the Fermi level (methods run: r²SCAN) used 4.8 vCPU-minutes.", "A calculation may also rest on runs that weren't added for it."]}}